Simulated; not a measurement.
{"property": "binding of a point defect to a dislocation", "host": "Ag", "host_structure": "fcc", "dislocation": "1/2⟨110⟩ edge dislocation", "burgers_vector": "1/2⟨110⟩, 2.87 Å long", "line": "⟨112⟩", "glide_plane": "{111}", "defect": "Sc in place of Ag", "series": ["Substitutes for Ag, and its vacancy, at the 1/2⟨110⟩ edge dislocation in Ag, by defect", "Sc in place of Ag at the dislocations of Ag, by dislocation", "Substitutional Sc at the 1/2⟨110⟩ edge dislocation in fcc elements, by host"], "definition": "The defect's energy in the perfect crystal less that at its best place found at the core, each over the same cell without it, so that a positive value means attraction. The defect is defined by the atoms added and removed, and may take any shape.", "cell": "A periodic cell of 744 atoms, 9.9 Å long along the line, has two straight dislocations of opposite sign. Each lies 25 Å from the nearest other, and the cell was strained to cancel its mean normal stresses across the line, which leaves shear stresses of up to 0.5 GPa. Like dislocations repeat every 45 Å on a glide plane, which makes a split or spread core narrower than a lone one. One dislocation takes the defect.", "method": "Plane-wave PAW DFT in our DFT code, at 0 K, with no vibrations or spin–orbit coupling. Every run has a cutoff of 330 eV (the middle of its fade, and below the program's default for many elements), with our DFT code's larger frozen core for Ag, and Gaussian smearing of 0.25 eV. PBEsol relaxed the structures, at its own lattice. The values in r²SCAN and RPBE are single points on those, scaled to each one's own volume. Each supercell's energy follows our DFT code's search for lower electronic states, magnetic ones included. The reference is a perfect supercell of 288 atoms with the same length along the line. Forces are under 0.02 eV/Å, with the atoms over 11 Å across the line from the defect held, on a 1×1×2 k-mesh that is shifted by a quarter step. Half-shifted meshes of 2×2×6 and 3×3×6 in the two cells, run from the same moments with no new search, change PBEsol's binding by -0.02 eV, which is added to each method's value. They also decide between places within 0.08 eV.", "search": "At the core the learned potential PET-MAD made 39 relaxations, from unlike sites and from random leaps. DFT relaxed 5 structures: the lowest of those and some sites picked for their strain or bonding. The perfect crystal was searched likewise, with 1 in DFT.", "known_errors": "This kind of calculation narrowly missed its check against measurements. r²SCAN gave 9 of 13 bindings within a factor of 1.5 (median error 18%), while H in Al, N in Fe, O in Ta and Ag in Al were 36 to 70% too weak. Differences between like cases had 13 of 16 signs right, but a median error of 53%, where 50% was allowed. That covers only the hosts Al, Fe, Ni, Cu, Ag, Ta and W. In a test with embedded-atom potentials, this cell bound a vacancy 16% more strongly in Al and 26% more strongly in Cu than a cell over twice as wide. In 5 DFT repeats, a line at least half as long again changed the binding by 0.015 eV (3%) on average. In 11 random cases, a search twice as wide and from another seed changed none by over 0.03 eV (3%). On nine bindings in Al, Cu, Mo and W, eight of them in smaller cells, r²SCAN in VASP differed by 0.012 eV (2%) on average, and by at most 0.035 eV (9%). On 27 in Al, Nb and Ta it differed by 0.029 eV (4%) on average, and most for Fe, whose moments differed too: by 0.12 eV (14%) in Ta, and by 0.23 eV in Nb, where our DFT code found no binding. In 58 tests of r²SCAN, PBEsol and RPBE on small cells, these settings gave forces within 0.5% of those at 600 eV with the default cores.", "binding_energy_eV": {"PBEsol": 0.11, "r²SCAN": 0.11, "RPBE": 0.06}, "agreement": "All find attraction. They span 0.05 eV, or 54% of their mean size.", "by_place": {"about": "PBEsol's binding at each unlike place that it relaxed, on the relaxations' mesh, plus the finer meshes' change of the best place's binding. So the other rows can be 0.1 eV off.", "columns": ["x from the core's middle (Å)", "y", "the clean site's volume (% over the crystal's)", "nearest atoms", "binding (eV)"], "rows": [[-4.6, 1.5, 5.6, "13 Ag at 2.81–3.40 Å", 0.11], [-6.1, 1.5, 5.7, "13 Ag at 2.81–3.30 Å", 0.11], [18.1, -0.4, 0.0, "12 Ag at 2.87–2.90 Å", -0.01, "between the dislocations"], [-5.5, -3.2, -2.1, "12 Ag at 2.80–2.92 Å", -0.08], [-5.4, -0.8, -2.0, "11 Ag at 2.75–2.95 Å", -0.12]]}, "structures_in_PBEsol": {"about": "Of the main states. Atoms are given in Å from the guest, with z along the line, and at the core y normal to {111}. The crystal's nearest neighbours are 2.87 Å apart. A Löwdin charge depends on its basis, and suits only a comparison of the two places.", "clean_core": {"atoms_unlike_the_crystal's_by_common_neighbour_analysis_in_4.96_ang_of_line": {"hcp": 12, "other": 9}}, "at_the_core": {"ang_from_the_core's_middle": 4.8, "side": "away from the extra half-plane (stretched)", "clean_site's_Voronoi_volume_percent_over_the_crystal's": 5.6, "nearest_atoms": "13 Ag at 2.81–3.40 Å", "ang_off_its_site": 0.04, "host_atoms_that_moved_over_0.3_bonds": 0, "Lowdin_charge_e": 0.18, "moment_added_to_the_cell_muB": 0.0, "atoms": ["Sc 0.00 0.00 0.00", "Ag 0.50 -2.41 -1.35", "Ag -0.88 -2.40 1.25", "Ag -1.48 2.36 0.68", "Ag 1.57 2.31 0.73", "Ag -1.56 0.05 2.44", "Ag 1.54 0.01 -2.47", "Ag 0.05 2.32 -1.79", "Ag -1.55 0.07 -2.56", "Ag 1.58 0.02 2.55", "Ag -3.08 0.13 -0.09", "Ag 3.08 0.02 0.06", "Ag 1.84 -2.35 1.08", "Ag -2.22 -2.30 -1.17", "Ag 0.04 2.30 3.16", "Ag 3.07 2.28 -1.75", "Ag -2.96 2.40 -1.83", "Ag 3.22 -2.34 -1.45"]}, "in_the_perfect_crystal": {"nearest_atoms": "12 Ag at 2.88–2.89 Å", "ang_off_its_site": 0.0, "host_atoms_that_moved_over_0.3_bonds": 0, "Lowdin_charge_e": 0.14, "moment_added_to_the_cell_muB": 0.0, "atoms": ["Sc 0.00 0.00 0.00", "Ag -1.44 0.00 2.50", "Ag 1.44 0.00 -2.50", "Ag 1.44 0.00 2.50", "Ag -1.44 0.00 -2.50", "Ag 2.89 0.00 0.00", "Ag -2.89 0.00 0.00", "Ag 0.00 -2.36 1.67", "Ag 0.00 2.36 -1.67", "Ag -1.44 2.36 0.83", "Ag 1.44 -2.36 -0.83", "Ag -1.44 -2.36 -0.83", "Ag 1.44 2.36 0.83", "Ag 0.00 2.34 3.30", "Ag 0.00 -2.34 -3.30", "Ag -2.86 -2.34 1.65", "Ag 2.86 2.34 -1.65", "Ag 2.87 -2.34 1.65", "Ag -2.87 2.34 -1.65"]}}, "run_times": ["PBEsol relaxation of the host alone in the dipole's cell, with a search for lower electronic states, in our DFT code (744 atoms): 207 s on one H200.", "a search of a defect's sites and shapes, with the learned potential PET-MAD, 2 runs (288 to 744 atoms): 104 to 133 s each on 16 vCPUs (AMD EPYC, Intel Xeon).", "PBEsol relaxation of the defect in the dipole's cell, with a search for lower electronic states, in our DFT code, 5 runs (744 atoms): 264 to 281 s each on one H100.", "PBEsol single point of the host alone in the dipole's cell, on a finer mesh, in our DFT code (744 atoms): 96 s on one H200.", "PBEsol single point of the defect in the dipole's cell, on a finer mesh, in our DFT code, 2 runs (744 atoms): 330 to 335 s each on one H100.", "r²SCAN single point of the defect in the dipole's cell, with a search for lower electronic states, in our DFT code (744 atoms): 395 s on one H100.", "r²SCAN single point of the host alone in the dipole's cell, with a search for lower electronic states, in our DFT code (744 atoms): 300 s on one H100.", "RPBE single point of the defect in the dipole's cell, with a search for lower electronic states, in our DFT code (744 atoms): 264 s on one H100.", "RPBE single point of the host alone in the dipole's cell, with a search for lower electronic states, in our DFT code (744 atoms): 197 s on one H200.", "PBEsol relaxation of the host alone in the perfect supercell, with a search for lower electronic states, in our DFT code (288 atoms): 394 s on 32 vCPUs (AMD EPYC).", "PBEsol relaxation of the defect in the perfect supercell, with a search for lower electronic states, in our DFT code (288 atoms): 36 s on one H100.", "PBEsol single point of the host alone in the perfect supercell, on a finer mesh, in our DFT code (288 atoms): 27 s on one H200.", "PBEsol single point of the defect in the perfect supercell, on a finer mesh, in our DFT code (288 atoms): 39 s on one H100.", "r²SCAN single point of the defect in the perfect supercell, with a search for lower electronic states, in our DFT code (288 atoms): 47 s on one H100.", "r²SCAN single point of the host alone in the perfect supercell, with a search for lower electronic states, in our DFT code (288 atoms): 821 s on 32 vCPUs (AMD EPYC).", "RPBE single point of the defect in the perfect supercell, with a search for lower electronic states, in our DFT code (288 atoms): 32 s on one H100.", "RPBE single point of the host alone in the perfect supercell, with a search for lower electronic states, in our DFT code (288 atoms): 510 s on 32 vCPUs (AMD EPYC)."]}